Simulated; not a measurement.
{"material": "Fm-3m Ar(110) on Ia-3 Gd₂O₃(110)", "family": "junctions of semiconductors and insulators", "design": {"substrate": "Gd2O3", "film": "Ar", "fit": 1}, "method": "One abrupt interface between two stoichiometric slabs in vacuum, at 0 K, with the film strained to the substrate. Indices are on the axes of each space group's standard setting. Each crystal was relaxed beforehand in r²SCAN+rVV10 in VASP. The learned potential PET-MAD ranked its faces and endings, and with D3 chose the arrangement, and but for magnetic metals and some other magnets set the film's thinning and inner displacements and each slab's far face, which DFT holds as they are. r²SCAN+rVV10 in our DFT code (PAW, 480 eV, dipole correction) relaxed up to 6 Å on each side of the interface, and the same atoms of each slab alone, for up to three pairs of endings. The values are those of the pair with the highest work of separation less the cost of its two cuts, which is the potential's less what the bare slabs gain in DFT. Band edges are those of the unstrained bulk crystals in HSE06, plus any spin–orbit shift from r²SCAN in VASP, lined up by the atoms' potentials in each slab's middle, and followed to the interface along any field there.", "check_against_measurements": {"summary": "The valence offsets were compared with published measurements on 103 pairs, whatever face was measured, and the conduction offsets on 40, many of them derived from measured gaps. They were 0.91 and 0.93 eV off (root mean square). Half of the valence offsets were within 0.38 eV, but 19 missed by over 1 eV, and the worst by 3.9 eV. Sorted afterwards, those with a face that is said to be made neutral by a partly filled plane, or with a warning of a field, did no better than predicting no change, and those with a gap of over 6 eV were about 1.2 eV off. The work and the dipole are unchecked. About a fifth of the library was added after this comparison: most of its magnets, ordered alloys and semimetals, every crystal of over 24 atoms, and those with Pr, Nd or a noble gas.", "properties": {"valence offset": {"bar": "missed, with a mean error in a change of 0.92 eV, against a bar of 0.35 and 1.76 for predicting no change", "least_change_taken_as_resolved": "0.95 eV"}, "conduction offset": {"bar": "missed, with a mean error in a change of 0.70 eV, against a bar of 0.35 and 1.42 for predicting no change", "least_change_taken_as_resolved": "0.95 eV"}}}, "known_limit": "Where our DFT code holds a lanthanide's 4f shell in the core, it uses pslibrary's PAW files with an added f projector. That projector was set by agreement with VASP, so a repeat in VASP isn't wholly independent. Our DFT code often warns that a k-mesh, which is shifted off Γ, lacks the crystal's symmetry. For 107 bulk crystals with that warning, the HSE06 gaps were within 0.1 eV of VASP's. Its effect on the slabs is untested.", "warnings": ["The 4f electrons of Gd are held in the core, as for a trivalent atom, by pslibrary's PAW files with an added f projector that was set by agreement with VASP.", "Only those faces of Gd₂O₃ that have small cells were tried, so it may have one of lower energy.", "Nothing tests how far the two crystals would react in time, or whether this interface could be grown. Other faces, endings or oxygen contents can give very different values."], "substrate": {"formula": "Gd2O3", "space_group": "Ia-3", "lattice_lengths_A": [10.717, 10.717, 10.717], "face": "(110)", "cells_in_the_ending": 1, "outer_planes_before_relaxing": "Gd₃O₃, GdO₃ at 0.4 Å, GdO₃ at 1.9 Å, Gd₃O₂ at 2.2 Å", "on_the_relaxed_bare_face": "each element's outermost atom lies at a depth of 0.0 Å for O and 0.0 Å for Gd", "hse06_gap_eV": 5.39, "r2scan_rvv10_gap_without_spin_orbit_coupling_eV": 4.34, "spin_orbit_coupling_included": true, "bare_ionisation_energy_eV": 5.69, "bare_electron_affinity_eV": 0.3}, "film": {"formula": "Ar", "space_group": "Fm-3m", "lattice_lengths_A": [5.176, 5.176, 5.176], "face": "(110)", "cells_in_the_ending": 1, "outer_planes_before_relaxing": "Ar, Ar at 1.8 Å", "note": "The lattice lengths are the unstrained crystal's, and the bare levels the strained film's.", "hse06_gap_eV": 10.41, "r2scan_rvv10_gap_without_spin_orbit_coupling_eV": 9.53, "spin_orbit_coupling_included": false, "bare_ionisation_energy_eV": 10.91, "bare_electron_affinity_eV": 0.5}, "fit": "4 cells of Ar(110) on 1 of Gd₂O₃(110), with [1-11] along [1-1-1], in 81.2 Å² and 140 atoms; the film is strained by +3.5% and +3.5% in the plane and −2.1% along its normal", "values": {"valence_offset_eV": -5.54, "conduction_offset_eV": -0.52, "work_of_separation_J_per_m2": 0.17, "shortest_distance_across_A": 3.02, "interface_dipole_eV": -0.32, "alignment": "staggered (type II), with the lower conduction edge in Ar and the higher valence edge in Gd₂O₃"}, "standard_errors": {"valence_offset_eV": 0.1, "conduction_offset_eV": 0.1, "interface_dipole_eV": 0.01, "shortest_distance_across_A": 0.05}, "definitions": {"valence_offset_eV": "The film's valence edge less the substrate's.", "conduction_offset_eV": "The film's conduction edge less the substrate's.", "work_of_separation_J_per_m2": "The energy to part the interface into two relaxed slabs, with the film still strained.", "shortest_distance_across_A": "The shortest distance between an atom of the substrate and one of the film.", "interface_dipole_eV": "How far joining raises the film's levels against the substrate's, from where a common vacuum level puts them.", "standard_errors": "Rough allowances for tied endings, a field in a slab, charge in r²SCAN's bands or a semimetal's gap on the k-mesh. They aren't statistical, and leave out the method's own error."}, "search": ["the learned potential PET-MAD, with D3's dispersion, relaxed 32 placings of 2 pairs of endings, and has a work of separation of 0.15 J/m² for this one", "Gd₂O₃ ends, before relaxing and in one cell of its face, in Gd₃O₃, GdO₃ at 0.4 Å, GdO₃ at 1.9 Å, Gd₃O₂ at 2.2 Å", "the potential has no spin, and was given Y in place of Gd"], "other_endings": ["in the same DFT with Gd₂O₃ ending in GdO₃, Gd₃O₂ at 0.4 Å, O at 0.6 Å, Gd₃O₃ at 2.1 Å, which ranks 0.00 J/m² behind: valence offset −5.35 eV, conduction offset −0.33 eV, dipole −0.33 eV and work of separation 0.17 J/m², with a bare ionisation energy of 5.90 eV for Gd₂O₃ and Ar–Gd nearest across (its joined cell's furthest atom, of Ar, moved 0.48 Å)", "another pair of endings ties with the first, in this ranking or in the potential's alone, so its values could have come first"], "bonding": "shortest distance across 3.02 Å (Ar–Gd, the film's atom first); contacts within 1.17 times their covalent radii and 0.7 Å of both atoms' shortest: Ar–Gd 4.9 per nm² at 3.02–3.22 Å", "structure": {"cell_A": [[9.281, 0.0, 0.0], [-3.094, 8.75, 0.0], [0.0, 0.0, 50.4]], "symbols": "O Gd O O Gd Gd O O Gd O Gd O O O Gd Gd O O O Gd O Gd O O Gd Gd O O Gd O Gd O O O Gd Gd O O O Gd O Gd O O Gd Gd O O Gd O Gd O O O Gd Gd O O O Gd O Gd O O Gd Gd O O Gd O Gd O O O Gd Gd O O O Gd O Gd O O Gd Gd O O Gd O Gd O O O Gd Gd O O O Gd Ar Ar Ar Ar Ar Ar Ar Ar Ar Ar Ar Ar Ar Ar Ar Ar Ar Ar Ar Ar Ar Ar Ar Ar Ar Ar Ar Ar Ar Ar Ar Ar Ar Ar Ar Ar Ar Ar Ar Ar", "substrate_atoms": 100, "positions_from_the_learned_potential_A": [[0.88, 4.3, 7.06], [4.34, 0.21, 7.26], [3.85, 2.33, 7.13], [6.72, 5.98, 7.29], [1.56, 2.26, 7.44], [4.66, 6.6, 7.45], [2.48, 7.08, 7.34], [-0.64, 2.02, 7.63], [-1.24, 4.23, 7.6], [2.29, 0.02, 7.66], [1.75, 5.41, 8.76], [5.31, 7.93, 8.97], [5.32, 0.85, 9.04], [4.09, 5.29, 9.03], [4.47, 3.04, 9.14], [-1.75, 7.35, 9.05], [6.68, 3.42, 9.27], [2.13, 3.16, 9.34], [-0.47, 5.47, 9.28], [7.56, 1.28, 9.37], [-0.74, 8.64, 10.68], [4.43, 6.73, 10.81], [2.1, 6.54, 10.76], [-0.47, 2.34, 10.94], [-1.54, 4.38, 11.02], [4.63, 0.0, 11.03], [6.66, 6.42, 11.08], [4.1, 2.22, 11.25], [1.75, 2.04, 11.24], [6.93, 0.08, 11.34], [-1.35, 7.52, 12.62], [6.68, 3.27, 12.69], [4.1, 5.64, 12.7], [-0.49, 5.32, 12.78], [1.74, 5.74, 12.86], [7.93, 1.37, 12.86], [2.08, 3.5, 12.93], [0.86, 7.94, 13.01], [0.86, 0.82, 13.02], [4.45, 3.42, 13.09], [3.95, 8.74, 14.43], [7.54, 4.51, 14.51], [-2.35, 6.8, 14.53], [3.83, 1.87, 14.66], [4.64, 6.56, 14.75], [1.55, 2.19, 14.75], [-0.74, 2.5, 14.85], [2.35, 6.32, 14.98], [1.74, 8.61, 14.99], [5.33, 4.38, 15.07], [7.93, 0.96, 16.41], [2.24, 3.55, 16.48], [-0.86, 5.19, 16.49], [1.01, 0.88, 16.57], [-1.74, 7.38, 16.65], [4.45, 3.01, 16.65], [0.49, 7.81, 16.72], [5.18, 7.49, 16.8], [5.7, 1.11, 16.81], [1.35, 5.61, 16.88], [5.45, 4.3, 18.22], [1.35, 2.32, 18.3], [8.27, 2.14, 18.32], [2.6, 6.7, 18.45], [4.64, 0.0, 18.54], [-1.55, 4.38, 18.54], [3.58, 2.05, 18.63], [-2.08, 6.61, 18.76], [4.83, 6.43, 18.78], [0.74, 4.45, 18.86], [4.85, 3.16, 20.16], [0.46, 7.65, 20.2], [1.0, 1.24, 20.22], [5.72, 0.94, 20.31], [7.93, 1.37, 20.38], [1.76, 5.74, 20.39], [5.18, 7.89, 20.44], [7.07, 3.57, 20.56], [3.96, 5.2, 20.53], [-1.77, 7.8, 20.59], [0.91, 4.32, 21.94], [4.43, 0.1, 22.02], [3.79, 2.36, 21.95], [6.89, 6.25, 22.17], [1.54, 2.16, 22.3], [4.59, 6.58, 22.35], [2.33, 6.87, 22.32], [8.54, 1.95, 22.47], [-1.36, 4.25, 22.58], [-0.88, 8.72, 22.61], [1.76, 5.18, 23.8], [5.4, 8.03, 23.95], [5.33, 0.83, 23.89], [4.02, 5.1, 23.79], [4.41, 2.99, 23.97], [-1.77, 7.33, 23.95], [6.65, 3.29, 24.04], [2.15, 3.03, 24.22], [-0.38, 5.69, 24.15], [7.39, 1.21, 24.14], [4.87, 0.89, 43.34], [1.78, 6.36, 41.48], [4.89, 0.92, 39.61], [1.8, 6.39, 37.72], [4.89, 0.92, 35.93], [1.8, 6.39, 34.14], [4.89, 0.92, 32.35], [1.84, 6.18, 30.37], [5.03, 0.61, 28.77], [2.35, 6.59, 26.58], [4.87, 7.45, 43.34], [4.88, 4.18, 41.48], [4.89, 7.48, 39.61], [4.89, 4.21, 37.72], [4.89, 7.49, 35.93], [4.89, 4.21, 34.14], [4.89, 7.49, 32.35], [4.95, 4.23, 30.56], [5.19, 7.35, 28.62], [4.87, 3.78, 27.12], [1.78, 3.08, 43.34], [-1.31, 8.55, 41.48], [1.79, 3.11, 39.61], [-1.29, 8.58, 37.72], [1.8, 3.11, 35.93], [-1.29, 8.58, 34.14], [1.8, 3.11, 32.35], [-1.23, 8.51, 30.49], [1.84, 2.94, 28.7], [-0.87, 8.72, 26.6], [-1.31, 5.26, 43.34], [7.97, 1.99, 41.48], [-1.3, 5.29, 39.61], [7.99, 2.02, 37.72], [-1.29, 5.3, 35.93], [7.99, 2.02, 34.14], [-1.29, 5.3, 32.35], [7.94, 2.09, 30.49], [-0.98, 5.36, 28.22], [8.24, 1.94, 26.92]], "relaxed_positions_A": [[0.88, 4.3, 7.06], [4.34, 0.21, 7.26], [3.85, 2.33, 7.13], [6.72, 5.98, 7.29], [1.56, 2.26, 7.44], [4.66, 6.6, 7.45], [2.48, 7.08, 7.34], [-0.64, 2.02, 7.63], [-1.24, 4.23, 7.6], [2.29, 0.02, 7.66], [1.75, 5.41, 8.76], [5.31, 7.93, 8.97], [5.32, 0.85, 9.04], [4.09, 5.29, 9.03], [4.47, 3.04, 9.14], [-1.75, 7.35, 9.05], [6.68, 3.42, 9.27], [2.13, 3.16, 9.34], [-0.47, 5.47, 9.28], [7.56, 1.28, 9.37], [-0.74, 8.64, 10.68], [4.43, 6.73, 10.81], [2.1, 6.54, 10.76], [-0.47, 2.34, 10.94], [-1.54, 4.38, 11.02], [4.63, 0.0, 11.03], [6.66, 6.42, 11.08], [4.1, 2.22, 11.25], [1.75, 2.04, 11.24], [6.93, 0.08, 11.34], [-1.35, 7.52, 12.62], [6.68, 3.27, 12.69], [4.1, 5.64, 12.7], [-0.49, 5.32, 12.78], [1.74, 5.74, 12.86], [7.93, 1.37, 12.86], [2.08, 3.5, 12.93], [0.86, 7.94, 13.01], [0.86, 0.82, 13.02], [4.45, 3.42, 13.09], [3.95, 8.74, 14.43], [7.54, 4.51, 14.51], [-2.35, 6.8, 14.53], [3.83, 1.87, 14.66], [4.64, 6.56, 14.75], [1.55, 2.19, 14.75], [-0.74, 2.5, 14.85], [2.35, 6.32, 14.98], [1.74, 8.61, 14.99], [5.33, 4.38, 15.07], [7.93, 0.96, 16.41], [2.24, 3.55, 16.48], [-0.86, 5.19, 16.49], [1.01, 0.88, 16.57], [-1.74, 7.38, 16.65], [4.45, 3.01, 16.65], [0.49, 7.81, 16.72], [5.18, 7.49, 16.8], [5.7, 1.11, 16.81], [1.35, 5.61, 16.88], [5.45, 4.3, 18.22], [1.35, 2.32, 18.3], [8.27, 2.14, 18.32], [2.6, 6.7, 18.45], [4.64, 0.0, 18.54], [-1.55, 4.38, 18.54], [3.58, 2.05, 18.63], [-2.08, 6.61, 18.76], [4.83, 6.43, 18.78], [0.74, 4.45, 18.86], [4.85, 3.16, 20.2], [0.47, 7.63, 20.25], [1.01, 1.24, 20.28], [5.7, 0.94, 20.36], [7.92, 1.37, 20.42], [1.75, 5.73, 20.43], [5.18, 7.88, 20.5], [7.06, 3.58, 20.61], [3.96, 5.2, 20.6], [-1.77, 7.79, 20.64], [0.89, 4.32, 22.03], [4.44, 0.09, 22.08], [3.8, 2.38, 22.05], [6.9, 6.26, 22.27], [1.52, 2.14, 22.37], [4.58, 6.58, 22.43], [2.32, 6.84, 22.4], [8.5, 1.92, 22.55], [-1.38, 4.23, 22.68], [-0.87, 8.71, 22.69], [1.74, 5.18, 23.9], [5.4, 7.99, 24.1], [5.34, 0.79, 24.01], [4.02, 5.09, 23.91], [4.39, 2.97, 24.09], [-1.77, 7.34, 24.07], [6.65, 3.29, 24.21], [2.12, 3.0, 24.35], [-0.41, 5.66, 24.31], [7.4, 1.19, 24.29], [4.91, 0.86, 43.26], [1.83, 6.34, 41.41], [4.93, 0.89, 39.54], [1.84, 6.37, 37.65], [4.94, 0.9, 35.86], [1.84, 6.37, 34.06], [4.94, 0.9, 32.27], [1.88, 6.29, 30.39], [5.12, 0.77, 28.72], [2.31, 6.64, 26.65], [4.91, 7.43, 43.26], [4.92, 4.15, 41.41], [4.93, 7.46, 39.54], [4.94, 4.18, 37.65], [4.94, 7.46, 35.86], [4.94, 4.18, 34.06], [4.94, 7.46, 32.27], [4.96, 4.18, 30.55], [5.19, 7.39, 28.57], [4.99, 3.97, 27.09], [1.82, 3.05, 43.26], [-1.27, 8.53, 41.41], [1.84, 3.08, 39.54], [-1.25, 8.56, 37.65], [1.84, 3.09, 35.86], [-1.25, 8.56, 34.06], [1.84, 3.09, 32.27], [-1.19, 8.52, 30.41], [1.93, 3.07, 28.68], [-0.81, 8.87, 26.65], [-1.27, 5.24, 43.26], [8.01, 1.97, 41.41], [-1.26, 5.27, 39.54], [8.03, 1.99, 37.65], [-1.25, 5.28, 35.86], [8.03, 1.99, 34.06], [-1.25, 5.28, 32.27], [8.03, 2.04, 30.51], [-1.0, 5.4, 28.2], [8.33, 1.99, 27.04]], "largest_force_eV_per_A": 0.032}, "run_times": ["structure search with the learned potential PET-MAD and D3 (140 atoms): 240 s on 16 vCPUs (AMD EPYC).", "r²SCAN+rVV10 potentials and edges of a bulk crystal in our DFT code (40 atoms): 15 s on 16 vCPUs (AMD EPYC).", "HSE06 band edges of a bulk crystal in our DFT code (40 atoms): 206 s on 60 vCPUs (AMD EPYC).", "r²SCAN+rVV10 potentials and edges of a bulk crystal in our DFT code (1 atoms): 9 s on 16 vCPUs (Intel Xeon).", "HSE06 band edges of a bulk crystal in our DFT code (1 atoms): 5 s on 16 vCPUs (AMD EPYC).", "r²SCAN+rVV10 relaxation of a slab in our DFT code, 4 runs (100 to 140 atoms): 243 to 1,312 s each on 16 vCPUs (Intel Xeon).", "r²SCAN+rVV10 single point of a slab in our DFT code, 4 runs (100 to 140 atoms): 359 to 2,824 s each on 16 vCPUs (Intel Xeon).", "r²SCAN+rVV10 relaxation of a slab in our DFT code (40 atoms): 30 s on 16 vCPUs (Intel Xeon).", "r²SCAN+rVV10 single point of a slab in our DFT code (40 atoms): 35 s on 16 vCPUs (Intel Xeon)."]}